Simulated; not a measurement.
{"property": "local vibrational modes of a defect", "host": "polar orthorhombic HfO₂", "formula": "HfO2", "defect": "F on a site of O paired with an interstitial H", "symbol": "F_O–H_i", "charge": "-2", "space_group_of_the_host": "Pca2_1", "series": ["Local modes of an interstitial H paired with another defect, in polar orthorhombic HfO₂", "Local modes of F_O–H_i in polar orthorhombic HfO₂, by charge", "Local modes of F_O–H_i(-2) across hosts"], "method": "Every value is calculated by DFT, and not measured, in the plane-wave PAW program VASP 6.6.1, and is in the meta-GGA r²SCAN unless it's under another method's name. The cell has 144 sites, on the lattice of r²SCAN in our DFT code, with one mean-value k-point, a cutoff of 500 eV and the PAW files F_GW_new, H_GW, Hf_sv_GW and O_GW_new. Its charge has a uniform background, and its forces no correction for that. Each run began with a rough one in PBEsol, from neutral atoms, whose mismatch in charge can set off a BRMIX warning there. The form and spin that it starts from were the lowest at this charge in HSE06, in a search of many sites, shapes and spins in our DFT code, on an earlier build, in which this charge is stable for some Fermi levels. That leaves out states whose carrier spreads into the host's bands. Such a search misses a lower form in about 4% of cases. r²SCAN relaxed that start, and moved each light atom (H#2 and F#1) by ±0.02 Å along three axes. The other force constants began as the perfect supercell's in r²SCAN, with guessed springs for new bonds. Those that a local mode needs were then calculated, by further moves along it, until at least 95% of it lay along calculated moves. That analysis is by our own code. To compare methods, r²SCAN, the screened hybrid HSE06 and the GGAs PBEsol and RPBE were each set to relax the defect in a cell of 96 sites with one k-point, and to move it there along the highest of those modes, up to three (only the highest of a degenerate set), allowing for a small change in their shape. All keep that one lattice. Each method's own would change its values. There is no dispersion term, spin–orbit coupling, temperature or zero-point expansion of the lattice.", "lab_check": "For modes of H, r²SCAN passed a check against 43 measured lines, mostly stretches, in Si, Ge, III–V and II–VI compounds and oxides. Taking the anharmonic fundamental where one is given, it was 3.3% off on average and 12% at worst, and its changes between defects in one host were 15% off, with the right sign in all 61 that were over 3%. Ten of those stretches have only a harmonic value, which was 5% too high on average. With the same anharmonic shifts, HSE06 was about 4% off (mostly too high), PBEsol 6% (mostly too low) and RPBE 3%. For modes of heavier atoms, r²SCAN passed a check against 45 measured lines in semiconductors, with none in an oxide. It found no mode for one. Its harmonic values of the rest were 2.0% off on average and 9% at worst, and its changes between defects in one host were 8% off, with the right sign in 269 of the 270 that were over 3%. HSE06 was about 2% off, and PBEsol and RPBE 3 to 4% too low. Over both H and heavier atoms, 45 isotope shifts were 4.6% off. Most of the measured lines were read in abstracts, reviews and tables, and no mode in a gap of the host's bands was among them.", "known_error": "Most defects' modes in such crystals differ by under 3% between this cell and a smaller one. But among those for which the smaller was given up, as here, they differed by up to 15%, and no cell larger than this one was tried. Harder PAW files at 950 eV changed 115 defects' modes by 0.5% on average and 7% at most. Moving every atom changed three defects' by at most 0.2%. A mode near a band's edge can count as local in one cell and not in another, and one can be missed if it's weakly localised, above all in a gap, or if it lies mostly on a displaced neighbour. Under 1,000 cm⁻¹ HSE06's values, which come from its forces, are now and then rough. ", "definitions": "A local mode here lies outside the perfect crystal's phonon bands (over 1% above their top, or in a gap and 2.5% clear of them), and has at least 30% of its kinetic energy on the light atoms and their neighbours. The defect's other atoms may have modes of their own, which are given apart, and only where they were calculated and lie over 2% above the bands. The point group is that of the atoms within about 3 Å of the defect, to 0.05 Å. Modes that it makes degenerate are given as one, at their mean, since the cell's shape and its k-points can split them, and can lower the point group too. Wavenumbers are harmonic unless they're called anharmonic, and are for each element's commonest isotope. Whether a mode shows in infrared absorption or Raman scattering isn't calculated. A light atom's force constants and own wavenumbers are with every other atom held, along its three principal axes, and aren't lines of a spectrum. Its quartiles are those of the wavenumbers among which its kinetic energy along that axis is shared once all atoms move. Inside the host's bands these are rough, since they rest mostly on the perfect crystal's force constants, and are no sharp lines. A small v is a vacancy.", "notes": ["A smaller cell, of 96 sites, was tried first and given up. A light atom's bond came out 1.2% off the search's."], "structure_in_r²SCAN": {"shape": "One F lies 0.34 Å from a 3-fold site of O, with 1 H at 2.19 Å, 3 Hf at 2.20 to 2.29 Å and 5 O at 2.53 to 2.70 Å. One H lies between the sites, with 3 Hf at 1.91 to 2.22 Å, 2 O at 2.10 to 2.22 Å and 1 F at 2.19 Å. Those two atoms are 2.19 Å apart. Of the host's other atoms, these have drawn together: Hf–O from 3.42 to 2.59 Å, Hf–O from 3.25 to 2.72 Å and Hf–Hf from 3.75 to 3.12 Å.", "point_group": "C1", "atoms_Å": {"F#1": "0.000 0.000 0.000", "H#2": "1.349 -0.527 1.636", "Hf#3": "1.329 1.331 1.207", "Hf#4": "0.714 -1.151 3.450", "O#5": "2.298 -2.302 2.240", "Hf#6": "0.771 -1.196 -1.677", "O#7": "1.342 0.817 3.403", "Hf#8": "3.477 -0.933 1.140", "Hf#9": "-1.678 -1.234 0.945", "O#10": "2.532 0.275 -0.220", "O#11": "-2.472 0.479 0.196", "O#12": "-0.568 -2.437 -0.356", "O#13": "-1.047 -0.211 -2.350", "O#14": "-0.658 2.576 -0.445"}, "largest_force_left_eV/Å": 0.005}, "electrons_in_r²SCAN": {"net_spin_μB": 0, "least_gap_within_one_spin_at_the_k_point_eV": 1.59, "energies_of_other_net_spins_above_it_unrelaxed_with_96_sites_and_one_k_point_eV": {"2 μB": 1.28}}, "top_of_the_host's_phonon_bands_in_r²SCAN": "786 cm⁻¹, from the force constants of a perfect cell of 144 sites. Those lack the long-range field of the longest longitudinal optical waves, which may lie higher, or in a gap. Without that field a gap among the optical bands can also close, and a mode in it then isn't listed.", "local_modes": [{"r²SCAN_wavenumber_cm⁻¹": 1731, "degeneracy": 1, "lies": "120% above the host's phonon bands", "shares_of_its_kinetic_energy": {"H#2": 0.99}, "moves_for_a_longest_of_1": {"H#2": "0.14 -0.88 0.46"}, "changes_of_bonds_with_those_moves": {"H#2–Hf#3": 0.96, "H#2–Hf#4": -0.64, "H#2–O#5": -0.96, "F#1–H#2": 0.65, "H#2–O#7": 0.17, "H#2–Hf#8": -0.19, "H#2–O#10": 0.6}, "isotopes_in_r²SCAN": [{"change": "D in place of H at H#2", "wavenumber_cm⁻¹": 1233, "shift_cm⁻¹": -498.4, "ratio_of_H's_to_D's": 1.404}], "by_method_with_96_sites_and_one_k_point_cm⁻¹": {"r²SCAN": 1743, "HSE06": 1729, "PBEsol": 1698, "RPBE": 1736}, "methods'_range_as_%_of_their_mean": 2.6}, {"r²SCAN_wavenumber_cm⁻¹": 1323, "degeneracy": 1, "lies": "68% above the host's phonon bands", "shares_of_its_kinetic_energy": {"H#2": 0.97}, "moves_for_a_longest_of_1": {"H#2": "0.21 -0.43 -0.88"}, "changes_of_bonds_with_those_moves": {"H#2–Hf#3": 0.22, "H#2–Hf#4": 0.73, "H#2–O#5": -0.22, "F#1–H#2": -0.43, "H#2–O#7": 0.99, "H#2–Hf#8": -0.48, "H#2–O#10": -0.68}, "isotopes_in_r²SCAN": [{"change": "D in place of H at H#2", "wavenumber_cm⁻¹": 954, "shift_cm⁻¹": -368.4, "ratio_of_H's_to_D's": 1.386}], "by_method_with_96_sites_and_one_k_point_cm⁻¹": {"r²SCAN": 1330, "HSE06": 1319, "PBEsol": 1278, "RPBE": 1301}, "methods'_range_as_%_of_their_mean": 4.0}, {"r²SCAN_wavenumber_cm⁻¹": 870, "degeneracy": 1, "lies": "11% above the host's phonon bands", "shares_of_its_kinetic_energy": {"H#2": 0.78, "O#10": 0.07, "O#5": 0.04}, "moves_for_a_longest_of_1": {"H#2": "-0.96 -0.24 -0.17", "O#5": "-0.02 -0.05 0.02", "O#10": "0.01 0.04 -0.06"}, "changes_of_bonds_with_those_moves": {"H#2–Hf#3": 0.19, "H#2–Hf#4": -0.22, "H#2–O#5": 0.32, "F#1–H#2": -0.69, "H#2–O#7": 0.28, "H#2–Hf#8": 0.83, "H#2–O#10": 0.5}, "isotopes_in_r²SCAN": [{"change": "D in place of H at H#2", "no_value": "It then mixes with other modes, or no longer counts as local."}], "by_method_with_96_sites_and_one_k_point_cm⁻¹": {"r²SCAN": 878, "HSE06": 889, "PBEsol": 834, "RPBE": 859}, "methods'_range_as_%_of_their_mean": 6.4}], "light_atoms_in_r²SCAN": [{"atom": "H#2", "neighbours_Å": {"Hf#3": 1.907, "Hf#4": 2.02, "O#5": 2.1, "F#1": 2.185, "O#7": 2.22, "Hf#8": 2.222, "O#10": 2.343}, "principal_axes": [{"axis": "0.14 -0.88 0.46", "force_constant_eV/Å²": 11.0, "own_wavenumber_cm⁻¹": 1722, "quartiles_cm⁻¹": [1730, 1730, 1730]}, {"axis": "-0.20 0.43 0.88", "force_constant_eV/Å²": 6.32, "own_wavenumber_cm⁻¹": 1306, "quartiles_cm⁻¹": [1320, 1320, 1320]}, {"axis": "0.97 0.21 0.12", "force_constant_eV/Å²": 2.47, "own_wavenumber_cm⁻¹": 816, "quartiles_cm⁻¹": [870, 870, 870]}], "harmonic_zero_point_energy_saved_by_D_meV": 69}, {"atom": "F#1", "neighbours_Å": {"H#2": 2.185, "Hf#6": 2.199, "Hf#3": 2.234, "Hf#9": 2.287, "O#11": 2.526, "O#12": 2.527, "O#10": 2.556, "O#13": 2.581, "O#14": 2.695}, "principal_axes": [{"axis": "-0.68 -0.50 -0.53", "force_constant_eV/Å²": 11.9, "own_wavenumber_cm⁻¹": 412, "quartiles_cm⁻¹": [340, 370, 450]}, {"axis": "-0.73 0.41 0.54", "force_constant_eV/Å²": 8.66, "own_wavenumber_cm⁻¹": 352, "quartiles_cm⁻¹": [280, 340, 370]}, {"axis": "0.05 -0.76 0.65", "force_constant_eV/Å²": 5.3, "own_wavenumber_cm⁻¹": 275, "quartiles_cm⁻¹": [190, 220, 250]}]}], "bonds_by_method_with_96_sites_and_one_k_point_Å": {"H#2–Hf#3": {"r²SCAN": 1.904, "HSE06": 1.909, "PBEsol": 1.915, "RPBE": 1.909}, "F#1–H#2": {"r²SCAN": 2.188, "HSE06": 2.187, "PBEsol": 2.19, "RPBE": 2.174}}, "host_crystal": {"primitive_cell_Å": ["0.0000 5.0301 0.0000", "0.0000 0.0000 5.0588", "5.2461 0.0000 0.0000"], "supercell_matrices": {"144 sites": [[-2, 1, -1], [1, -2, -1], [-1, -2, 1]], "96 sites": [[0, 0, 2], [1, 2, 0], [-2, 0, 1]]}}, "run_times": ["r²SCAN relaxation, force constants and local modes, in VASP, in the small cell (97 atoms): 2,744 s on 32 vCPUs (AMD EPYC).", "r²SCAN relaxation, force constants and local modes, in VASP, in the main cell (145 atoms): 3,073 s on 32 vCPUs (AMD EPYC).", "r²SCAN relaxation and displacements, in VASP, in the small cell (97 atoms): 5,044 s on 16 vCPUs (AMD EPYC).", "HSE06 relaxation and displacements, in VASP, in the small cell (97 atoms): 5,416 s on 32 vCPUs (Intel Xeon).", "PBEsol relaxation and displacements, in VASP, in the small cell (97 atoms): 1,281 s on 16 vCPUs (Intel Xeon).", "RPBE relaxation and displacements, in VASP, in the small cell (97 atoms): 1,525 s on 16 vCPUs (AMD EPYC).", "r²SCAN single point at another spin, in VASP, in the small cell (97 atoms): 224 s on 32 vCPUs (AMD EPYC)."]}